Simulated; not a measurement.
{"reaction": "TiCl4 + SiF2 → Ti(SiClF2)Cl3", "what": "Insertion in the gas: SiF2 inserts into the Ti–Cl bond.", "about": "One reaction of two uncharged molecules in the gas. The first is a precursor for atomic layer or chemical vapour deposition, a fragment of one or the product of its earlier exchanges, and the other a co-reactant, etchant, by-product or radical that it may meet. Such reactions run where doses overlap, and are only analogues of those on a surface. The reaction was listed by rule, so the same pair may react faster in another way, and its molecules may never have been made. Each is taken as a monomer, though some, such as BH3 and many of Al's, dimerise. Formulas show which atoms are joined, and no multiple bonds.", "method": {"program": "PySCF 2.15.1, in Gaussian basis sets with density fitting. Elements beyond Kr have scalar-relativistic core potentials, and lighter ones no relativity.", "search": "The learned potential OrbMol-v2 searched each molecule's shapes, conformers and spins. It sought the path from random guesses with the bonds half made, and by drawing the free molecules together, and followed each saddle down on both sides. Isomers of one complex are taken to interconvert freely.", "structures": "The lowest few forms of each molecule and the lowest path's saddles were relaxed in ωB97X-D3(BJ), in def2-TZVP with def2-SVP on C and H. So were that path's intermediates, and the reactants' complex and the deepest one where the potential binds them by over 34 kJ/mol, in one whole spin. That functional also gave the harmonic vibrations (by finite differences), the dipoles, the Mayer bond orders and the Hirshfeld charges, whose free atoms are spherical, spin-restricted Hartree–Fock ones.", "energies": "Single points on those structures in def2-TZVPD, with no counterpoise correction. ωB97M-V is the main method, and each molecule has the spin that is lowest in it. Open shells are unrestricted, and so is a singlet saddle, pair's complex or molecule with a partly filled d shell, where ωB97X-D3(BJ) finds that lower. Those states were tested for stability only in that functional, from which the others start. The d⁰ molecules of Cr, Ru and Os were tested too, unless a doubt says otherwise, but are taken as open shells only where all four functionals prefer that by 8 kJ/mol or more, since exact exchange favours it. Other singlet molecules are restricted and untested. r²SCAN has no exact exchange, and usually puts barriers too low. Spin–orbit coupling is left out, but for the levels of free O, OH and halogen atoms, which are from separate first-order PBE0 runs in our DFT code.", "CCSD(T)": "On restricted Hartree–Fock orbitals with a frozen core, in def2-TZVPP, plus MP2's change on going to def2-QZVPP. It isn't extrapolated to a complete basis. Transition metals' outer s and p shells, and the d shells of Ga to Br and In to I, are correlated in these valence bases with no counterpoise correction, which overbinds their saddles and complexes (by up to 26 kJ/mol, or 39%, in a few tests in MP2).", "thermal_terms": "Ideal gases at 1 bar, of rigid rotors with unscaled harmonic vibrations, each in one conformer. The entropy of modes under about 100 cm⁻¹ is damped by Grimme's formula. All the methods share these terms."}, "known_errors": ["Against measurements on small molecules, ωB97M-V missed three of our five marks. Its reaction enthalpies are off by 7 kJ/mol on average (8%) in 27 cases with no transition metal, which passed, and by 20 (24%) in 14 with one, which missed. Its 16 rates of abstraction are off threefold on average, which passed. Its 12 other rates are off twentyfold, and their changes between like cases by 106%, which missed. The worst are its only two of transition metals: Ti(NMe2)4 with NH3 is ten million times too slow, for no known reason, and Fe(CO)4 with H2, which changes spin, 20,000 times too fast. Its 20 activation energies are off by 7 kJ/mol (42%), which missed. In that order CCSD(T), which lacks that Ti case, is off by 6%, 16%, elevenfold, eightfold and 21%. Four more cases have no calculated rate. Nearly all the rates are of silanes and germanes, and none is of Mo, W, Ru, Rh or Ir, nor of an exchange between centres, a silylation, an addition to an oxo or a transfer of O.", "In 47 random cases with a rate, most of them small, a separate search from other random starts gave one over ten times higher in 1 (2%), by 300,000 times, and over ten times lower in 2.", "DFT refines only the potential's lowest saddle for a stage, unless that fails. "], "molecules": {"TiCl4": {"spin": "singlet", "reacting_bonds": ["Ti–Cl 2.16 Å, order 1.20"], "dipole_D": 0.0, "symmetry_number": 12}, "SiF2": {"spin": "singlet", "dipole_D": 1.09, "symmetry_number": 2}, "Ti(SiClF2)Cl3": {"spin": "singlet", "reacting_bonds": ["Ti–Si 2.50 Å, order 0.93", "Si–Cl 2.03 Å, order 1.22"], "dipole_D": 2.11, "symmetry_number": 1}}, "the_parted_bond_in_the_product": "Ti–Cl 3.74 Å, order 0.05", "reaction_enthalpy_at_298_K_kJ_mol": {"ωB97M-V": -64.7, "PW6B95-D3(BJ)": -65.8, "PBE0-D3(BJ)": -77.8, "r²SCAN-D4": -72.5, "CCSD(T)": -63.4, "range": "14.4 kJ/mol, 21% of their mean size", "signs": "agree"}, "of_which_zero_point_kJ_mol": 6.5, "reaction_entropy_at_298_K_J_mol_K": -147.8, "ωB97M-V_reaction_free_energy_at_1_bar_kJ_mol": {"100 °C": -8.3, "200 °C": 8.2, "300 °C": 24.8, "400 °C": 41.4}, "paths": [{"whole_spin": "singlet", "tries": 240, "path": "The lowest found, which DFT didn't confirm whole, so it has no rate. A lower one may exist.", "stages": [{"no_saddle_in_DFT": "The potential has one between the reactants' complex and the product. DFT converged no saddle from it.", "electronic_energy_of_the_potentials_saddle_over_the_free_reactants_kJ_mol": {"ωB97M-V": 0.4, "PW6B95-D3(BJ)": -10.0, "PBE0-D3(BJ)": -14.2, "r²SCAN-D4": -12.9, "range": "14.6 kJ/mol, 156% of their mean size", "signs": "too near zero to tell"}}]}], "run_times": ["search over shapes, conformers and spins, with the learned potential OrbMol-v2, 3 runs (3 to 8 atoms): 10 to 28 s each on 4 vCPUs (AMD EPYC, Intel Xeon).", "ωB97X-D3(BJ) relaxations and vibrations, and single points in four functionals, in PySCF, 2 runs (5 to 8 atoms): 186 to 851 s each on 8 vCPUs (AMD EPYC, Intel Xeon).", "ωB97X-D3(BJ) relaxations and vibrations, and single points in four functionals, in PySCF (3 atoms): 40 s on 4 vCPUs (AMD EPYC).", "search for a reaction's path, with the learned potential OrbMol-v2, 2 runs (8 atoms): 179 to 401 s each on 16 vCPUs (AMD EPYC, Intel Xeon).", "ωB97X-D3(BJ) saddle search and vibrations, and single points in four functionals, in PySCF (8 atoms): 4,567 s on 8 vCPUs (AMD EPYC).", "CCSD(T) in a triple-zeta basis, and MP2 in that and a quadruple-zeta one, in PySCF (5 atoms): 423 s on 8 vCPUs (AMD EPYC).", "CCSD(T) in a triple-zeta basis, and MP2 in that and a quadruple-zeta one, in PySCF (3 atoms): 43 s on 4 vCPUs (AMD EPYC).", "CCSD(T) in a triple-zeta basis, and MP2 in that and a quadruple-zeta one, in PySCF (8 atoms): 1,392 s on 16 vCPUs (Intel Xeon)."]}